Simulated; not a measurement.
{"property": "nucleation of a metal on a surface: a small cluster, flat against heaped", "metal": "Ir", "atoms": 5, "substrate": "Ti(0001)", "series": ["Ir clusters on Ti(0001), by the number of atoms", "Clusters of 5 atoms on Ti(0001), by the metal", "Clusters of 5 Ir atoms, by the substrate"], "slab": "The slab was cut from the bulk crystal, and its lowest 32 atoms are held. Its cell has 64 atoms.", "method": "Plane-wave PAW DFT, with a dipole correction, a 3×3 k-mesh and 0.15 eV of Gaussian smearing, from which the energies are extrapolated to none. PBEsol (cutoff 420 eV) chose the structures. r²SCAN+rVV10 (570 eV) and RPBE (420 eV) relaxed those again wherever they give a value, with no wider search. Each of these has its own lattice constant, with r²SCAN+rVV10's c/a. In the DFT code each final energy had a search for lower electronic states with collinear spins, which doesn't try every magnetic order. There is no spin–orbit, zero-point or thermal term, and no vibrations were calculated. The free atom is in each method's lowest state, which needn't be the real atom's.", "search": "The learned potentials PET-MAD-S v1.6.0 and PET-OMat-S v1.0.0 (with D3) relaxed 272 random, grown and altered starts, and any that split or came within 4.3 Å of its periodic image was dropped. PBEsol at 420 eV on a 2×2 k-mesh shifted off Γ began to relax 8 of their low structures, and went on with 4, of which 1 had the full settings. A potential also chose some of the relaxations' steps, but every structure here ends on DFT's own forces (at most 0.06 eV/Å, or 0.08 in the other relaxed methods).", "definitions": "A cluster is heaped if an atom sits on top of others, or stands over 1.2 Å above one and clearly further from the slab, so an upright one counts. Any other is called flat, and can be tilted, puckered or even three-dimensional. Either may be a saddle. One under which a bond of the slab has parted counts apart, as reacted. Reactions, alloying and defects weren't searched for. But for their difference, the energies are of the lower of flat and heaped, and a positive binding is a gain.", "known_errors": "This method missed our own marks against measurements. In r²SCAN+rVV10, dimers' binding on metals had a median error of 47% (0.09 eV; always guessing the measured median gives 34%), too strong in 6 of 14, with the right sign in 10 of 11 changes over 0.1 eV. Lone atoms' binding, nearly all on metals, had a median error of 26% (0.53 eV; always guessing the measured median gives 15%), too strong in 21 of 26, with the right sign in 48 of 62 changes over 0.1 eV. Whether the flat cluster of six is the lower gave the observed wetting in 50 of 59 pairs, and wrongly said 'wets' in 9 and 'does not wet' in 0, while guessing that metals alone are wetted gets 50. No nitride, silica or passivated face was among these. A search of twice the effort from another seed, on 25 random pairs of this sort, ended over 0.1 eV lower for 8 of 129 structures and as much higher for 1 (by at most 1.2 eV, or 11% of that one's binding against free atoms). It found 6 forms that the first hadn't, and missed 3. With a denser mesh (and a metal one layer thicker) or a wider sheet, the binding per atom of 12 clusters of four against free atoms moved by at most 0.09 eV (2%). Heaped less flat moved by at most 0.11 eV (10% of its mean size), but for one case whose new search missed the lowest heap, by 2.0 eV.", "doubts": ["Some of these results are doubtful; see the notes after them."], "energies_eV": {"binding per atom, against lone adatoms": {"PBEsol": -0.07, "r²SCAN+rVV10": 0.21, "RPBE": -0.11}, "binding of the last atom, against a lone adatom": {"PBEsol": -0.07, "r²SCAN+rVV10": 0.33, "RPBE": -0.11}, "energy per atom over the bulk metal": {"PBEsol": -0.8, "r²SCAN+rVV10": -0.67, "RPBE": -1.03}, "binding per atom, against free atoms": {"PBEsol": 9.18, "r²SCAN+rVV10": 8.25, "RPBE": 7.56}, "binding against two clusters, of 3 and 2 atoms": {"PBEsol": 0.15, "r²SCAN+rVV10": 0.51}}, "agreement_on_the_sign": {"binding per atom, against lone adatoms": "the methods disagree"}, "forms_not_found": {"heaped": "The potentials' search gave no heaped structure, so DFT tried none."}, "structures_in_PBEsol": {"surface_cell_ang": [[11.6, 0.0], [5.8, 10.05]], "flat": {"shape": "a line", "raised_atoms": 0, "distances_between_neighbours_ang": [2.61, 2.64, 2.67, 2.71], "each_atom's_nearest_in_the_slab_ang": ["Ti 2.36, Ti 2.49, Ti 2.52", "Ti 2.30, Ti 2.44, Ti 2.46", "Ti 2.38, Ti 2.45, Ti 2.56", "Ti 2.35, Ti 2.49, Ti 2.51", "Ti 2.35, Ti 2.39, Ti 2.65"], "heights_over_the_clean_slab's_highest_atom_but_H_ang": [1.69, 1.66, 1.67, 1.71, 1.65], "largest_move_of_a_slab_atom_but_H_ang": 0.35, "atoms'_Hirshfeld_moments_muB": [0.0, 0.0, 0.0, 0.0, 0.0], "moment_of_the_cell_muB": 10.2, "work_function_eV": 4.51, "binding_within_the_cluster_lifted_off_and_frozen_eV": 13.12, "binding_of_that_frozen_cluster_to_the_slab_eV": 32.76, "distance_to_its_periodic_image_ang": 5.5, "atoms_from_its_middle_ang": ["Ir -0.09 0.15 0.02", "Ir -4.71 -2.31 -0.02", "Ir 2.35 1.10 -0.01", "Ir -2.10 -1.56 0.03", "Ir 4.55 2.62 -0.03"], "nearest_slab_atoms_ang": ["Ti -4.81 -3.79 -1.78", "Ti -3.50 -1.11 -1.80", "Ti 5.35 3.92 -1.81", "Ti -0.48 -1.26 -1.84", "Ti 0.92 1.40 -1.89", "Ti 3.92 1.26 -1.88", "Ti -6.31 -1.25 -1.52", "Ti -2.06 -3.60 -1.43", "Ti -1.91 1.19 -1.39", "Ti 2.31 -1.05 -1.39", "Ti 2.53 3.65 -1.41", "Ti 6.59 1.45 -1.46"]}}, "lone_adatom": {"binding_against_the_free_atom_eV": {"PBEsol": 9.24, "r²SCAN+rVV10": 8.04, "RPBE": 7.67}, "in_PBEsol": {"each_atom's_nearest_in_the_slab_ang": ["Ti 2.36, Ti 2.36, Ti 2.39"], "heights_over_the_clean_slab's_highest_atom_but_H_ang": [1.62], "largest_move_of_a_slab_atom_but_H_ang": 0.16, "atoms'_Hirshfeld_moments_muB": [0.0], "moment_of_the_cell_muB": 13.6, "work_function_eV": 4.43}}, "free_atom's_unpaired_electrons": {"PBEsol": 3.0, "r²SCAN+rVV10": 3.0, "RPBE": 3.0}, "bulk_metal_cohesive_energy_eV": {"PBEsol": 8.38, "r²SCAN+rVV10": 7.58, "RPBE": 6.53}, "clean_slab_in_PBEsol": {"work_function_eV": 4.47}, "other_runs": "Those of the lone adatom, the clean slab and the other references are in this pair's record of two atoms, and each smaller cluster's in its own.", "notes_on_the_results": {"doubts": ["Under the lone adatom, the slab's own moment changed by -4 μB in PBEsol.", "Under the flat cluster of 4, the slab's own moment changed by -7 μB in PBEsol.", "With 5 Ir a learned potential gave a lower structure that came too near its periodic image, such as an endless chain, so a larger cell may hold a lower and longer shape.", "The program questioned the state or energy of the lone adatom in PBEsol (unconfirmed_state), the flat cluster of 4 in PBEsol (unconfirmed_state), the flat cluster in PBEsol (unconfirmed_state) and the clean slab in PBEsol (unconfirmed_state).", "The clean slab is magnetic in PBEsol, r²SCAN+rVV10 and RPBE, which may be an artefact, and the energies there include whatever of that magnetism the metal quenches."]}, "run_times": ["search for a cluster's structures on the learned potential PET-MAD-S v1.6.0 (69 atoms): 1,442 s on 8 vCPUs (AMD EPYC).", "search for a cluster's structures on the learned potential PET-OMat-S v1.0.0 (69 atoms): 801 s on 8 vCPUs (AMD EPYC).", "PBEsol points of a first look at a cluster (first steps chosen on PET-MAD-S v1.6.0, corrected to them), in the DFT code, 4 runs (69 atoms): 302 to 498 s each on 8 vCPUs (AMD EPYC, Intel Xeon).", "PBEsol points of a first look at a cluster (first steps chosen on PET-OMat-S v1.0.0, corrected to them), in the DFT code, 4 runs (69 atoms): 333 to 458 s each on 8 vCPUs (AMD EPYC, Intel Xeon).", "PBEsol points that relax a cluster (first steps chosen on PET-OMat-S v1.0.0, corrected to them), in the DFT code (69 atoms): 330 s on 8 vCPUs (Intel Xeon).", "PBEsol points that relax a cluster (first steps chosen on PET-MAD-S v1.6.0, corrected to them), in the DFT code, 2 runs (69 atoms): 261 to 335 s each on 8 vCPUs (AMD EPYC).", "PBEsol points that relax a cluster, with the search for lower states (first steps chosen on PET-OMat-S v1.0.0, corrected to them), in the DFT code (69 atoms): 1,820 s on 16 vCPUs (Intel Xeon).", "r²SCAN+rVV10 points that relax a cluster, with the search for lower states (first steps chosen on PET-OMat-S v1.0.0, corrected to them), in the DFT code (69 atoms): 770 s on 16 vCPUs (AMD EPYC).", "RPBE points that relax a cluster, with the search for lower states (first steps chosen on PET-OMat-S v1.0.0, corrected to them), in the DFT code (69 atoms): 592 s on 16 vCPUs (AMD EPYC).", "PBEsol single points of a cluster lifted off its slab, with the search for lower states, in the DFT code (5 atoms): 128 s on 8 vCPUs (AMD EPYC)."]}